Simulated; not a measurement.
{"film": "amorphous In–Zn oxide (In:Zn = 5:1)", "defect": "one added F", "series": "Added F atoms in amorphous In–Zn oxide (In:Zn = 5:1), from site to site", "method": "Plane-wave PAW DFT in our DFT code, at the one k-point (¼, ¼, ¼) and at the film's own fixed lattice. r²SCAN found the structures, with the middle of a smooth cutoff at 330 eV in the searches and then at 540 eV. HSE06, DD-PBE0 and HISS are single points at those structures, at 510 eV. DD-PBE0 has 1/ε∞ = 0.244 of exact exchange, by the film's calculated ε∞, and HISS is a double range-separated hybrid. An even number of electrons was relaxed without spin, and then tested for a lower magnetic state in r²SCAN, but not in the hybrids. \"HSE06, relaxed\" is no single point, but has each structure converged again in HSE06. At each charge DFT relaxed starting structures about the site. Where a first round of those gave a form of the wanted sort, with an even number of electrons, a learned potential proposed more. The lowest form of that sort was taken, which needn't be the lowest in the cell. Where hops were searched, it then settled, step by step, into any lower minimum that it reaches with its charge kept, either over less than 0.2 eV or, if that minimum is no hop away, by a way no higher than its lowest hop. The film wasn't annealed about it. Only the ion F⁻ was searched, between the film's atoms or in the place of an O that it pushes out. The first starts lay within about 3.5 Å of the chosen O, and were followed wherever they relaxed to. A hop moves the defect by over 1.5 Å, or changes which anions are bonded to each other. It keeps its charge all the way, and in r²SCAN has a barrier back of at least 0.15 eV. Ways on which the charge leaves for a band weren't aimed at, and don't count. A move of under 2.5 Å counts only if the ion both loses a metal and gains one. Changing places with an O was hardly searched. A hop may only cross the void that it's in, and leaving that can take several times as much, so the lowest doesn't show how mobile it is. A hop's barrier is r²SCAN's highest saddle over the start, with no zero-point energy or correction for images. Where it has several, those within 0.1 eV of that one were tested too, and some lower ones, as where its prefactor is large. Its rate adds the waiting time over any of them that lengthens the wait by a quarter or more in some method. An untested one may still be the slowest. A rate is along that one way, and counts no time in any minimum but the start. A hop's end may fall further. A single hop may be undone, so these aren't the activation energies of diffusion. Climbing-image nudged elastic bands (NEBs) ran towards the likeliest neighbouring minima. A saddle was sought at each hump, and any that converged was relaxed down both sides, until saddles, or NEBs with no hump, joined the two ends, or a few rounds had run. The lowest hops found are given, with each sort of end in turn. Rates are from harmonic transition-state theory with quantum modes and no thermal expansion, times Skodje and Truhlar's tunnelling factor for a parabolic barrier. A prefactor is one saddle's rate divided by exp(−barrier/kT), so it includes the zero-point energy, which the barrier leaves out. Every method's rate has r²SCAN's prefactor, in which any other mode within 15 cm⁻¹ of zero counts as 15. The modes are the whole cell's, at the lower cutoff. Structures and charges are r²SCAN's. A way that was still unjoined after a few rounds of NEBs was dropped, unless those put it under every joined hop, in which case more were run. In, Ga and Zn count as bonded to O, F or N within 2.65, 2.35 and 2.5 Å, and to Cl within 0.35 more. Two anions are bonded within 2.1 Å, or 2.3 with Cl. A metal's count of O leaves out an added O₂. Its bond to O is broken or made if it passes that length by 0.15 Å on both sides.", "film's_making": "The film is modelled by 7 cubic, periodic and stoichiometric cells of 174 atoms, with no surface and no hydrogen of their own. A learned potential cooled each from a melt, at 30 K/ps from 1,900 to 700 K, at no pressure. Most compositions were cooled more slowly, but those like this one then tend to crystallise. 1 more of this film's cells was dropped for beginning to crystallise. r²SCAN relaxed the cells to zero pressure, though a cube keeps a shear stress of about 1 GPa, and aged them: it put a vacancy (neutral, and +2) or a proton at each O, or a hydride beside each metal atom, relaxed, undid that and relaxed again, and kept any form that was over 0.04 eV lower with no O–O or metal–metal bond. A wider search can still find lower ones. A sputtered or ALD film isn't made so, and its structure may differ.", "known_errors": "At 14 sites of seven such defects in two compositions, r²SCAN's search was repeated with about twice the starts and paths. Two, of F and Cl in an O's place, found lower starts and hadn't ended. Of the others' 14 lowest barriers, eight stayed within 0.05 eV, and six fell, by 3 to 23%, so a lower hop is often missed. Converged again in cells four times as large, in r²SCAN at the lower cutoff, 13 barriers moved by 0.06 eV (root mean square; 4% of their mean), and one of them by about 20%. Another, which moves 26 atoms, didn't converge there. At the same structures, 94 r²SCAN barriers, none of them O₂'s, differed in VASP by 0.05 eV (root mean square; 4% of their mean), and the oxide ion's by 9%. Against the RPA at the same structures, 131 barriers of F, Cl, N₂ and the oxide ion differed by 8% in r²SCAN, 4% in HSE06, 5% in DD-PBE0 and 14% in HISS (root mean squares, over their mean of 1.3 eV). These defects' prefactors weren't tested, and nor was the harmonic approximation.", "lab_check": "We know of no measured barrier or rate that is surely this defect's, so these values are unchecked.", "cell": {"atoms": "In60 Zn12 O102", "side_Å": 13.31, "film's_density_g/cm³": 6.63}, "site": "cell 2, site 81, an O that was chosen at random, apart from its cell's others", "charges": [{"charge": "−1", "start": {"it_is": "a fluoride ion", "its_anions": [{"atom": "F", "its_metals_(and_how_many_O_each_has)": "Zn at 1.94 Å (4 O), In at 2.15 Å (5 O)", "Bader_charge_e": -0.8}]}, "search": "21 relaxations at neighbouring places, 25 NEBs and 22 saddles, some of which may be the same", "hops": [{"hop": "F moves to another place", "its_move_Å": 4.28, "its_metals": {"kept": "none", "lost": "InZn", "gained": "In2"}, "saddles_on_the_way": 2, "film's_change": {"furthest_move": "F by 4.28 Å", "move_over_0.5_Å": "1 F, 8 O and 5 In", "bonds_broken": "6 In–O", "bonds_made": "4 In–O"}, "saddle": {"its_unstable_mode_moves_most": "O", "its_anions": [{"atom": "F", "its_metals_(and_how_many_O_each_has)": "In at 2.19 Å (5 O), In at 2.22 Å (4 O), In at 2.33 Å (5 O)", "Bader_charge_e": -0.79}], "moving_O's_metals": "Zn at 1.90 Å (4 O), In at 2.10 Å (5 O), In at 2.14 Å (5 O)", "atoms_within_3.5_Å_of_the_moving_O_xyz": "O 0.00 0.00 0.00; Zn 1.52 -1.07 -0.38; In -0.40 1.79 -1.03; In -1.60 -0.35 1.39; F 0.10 2.46 1.00; O -2.41 1.32 0.36; In 1.95 1.40 1.61; O 3.06 0.14 0.20; O -0.46 0.41 3.02; O 1.96 -2.02 1.34; O -1.44 -2.49 1.33; O 1.50 1.91 -2.08; O -1.82 1.26 -2.48; O 1.83 -1.87 -2.07", "imaginary_wavenumber_cm⁻¹": 92}, "end": {"it_is": "a fluoride ion", "its_anions": [{"atom": "F", "its_metals_(and_how_many_O_each_has)": "In at 2.13 Å (5 O), In at 2.15 Å (5 O)", "Bader_charge_e": -0.81}]}, "end_over_the_start_eV": {"r²SCAN": 0.55, "HSE06": 0.72, "DD-PBE0": 0.72, "HISS": 0.95, "HSE06, relaxed": 0.69}, "barrier_eV": {"r²SCAN": 0.98, "HSE06": 1.12, "DD-PBE0": 1.11, "HISS": 1.24, "HSE06, relaxed": 1.07}, "barrier's_range_across_methods": {"eV": 0.26, "percent_of_their_mean": 23}, "zero-point_change_eV": -0.03, "rates": {"100 °C": {"prefactor_THz": 19.0, "log10_of_the_rate_per_second": {"r²SCAN": 0.0, "HSE06": -1.9, "DD-PBE0": -1.8, "HISS": -3.5, "HSE06, relaxed": -1.2}, "range_in_decades": 3.5}, "250 °C": {"prefactor_THz": 17.0, "log10_of_the_rate_per_second": {"r²SCAN": 3.8, "HSE06": 2.4, "DD-PBE0": 2.5, "HISS": 1.3, "HSE06, relaxed": 2.9}, "range_in_decades": 2.5}, "400 °C": {"prefactor_THz": 16.0, "log10_of_the_rate_per_second": {"r²SCAN": 5.9, "HSE06": 4.8, "DD-PBE0": 4.9, "HISS": 3.9, "HSE06, relaxed": 5.2}, "range_in_decades": 1.9}}, "notes": ["Much of the cell rearranges on the way, so its barrier and prefactor may depend strongly on the cell's size."]}, {"hop": "F moves to another place", "its_move_Å": 3.21, "its_metals": {"kept": "Zn", "lost": "In", "gained": "InZn"}, "saddles_on_the_way": 2, "film's_change": {"furthest_move": "F by 3.21 Å", "move_over_0.5_Å": "1 F, 3 O and 2 In", "bonds_broken": "3 In–O and 1 Zn–O", "bonds_made": "3 In–O"}, "saddle": {"its_unstable_mode_moves_most": "F", "its_anions": [{"atom": "F", "its_metals_(and_how_many_O_each_has)": "Zn at 1.93 Å (3 O), Zn at 2.14 Å (4 O)", "Bader_charge_e": -0.8}], "atoms_within_3.5_Å_of_the_moving_F_xyz": "F 0.00 0.00 0.00; Zn 1.32 -0.53 1.31; Zn -0.96 -0.51 -1.85; O 1.06 -0.49 -2.28; O -0.40 -1.21 2.28; O -1.77 1.77 1.02; In -1.78 -1.89 0.86; In 0.86 1.72 -1.96; O -1.20 1.42 -2.19; O 1.18 2.64 -0.15; O -2.59 -1.25 -0.93; O -0.49 -2.93 -0.65; O 2.59 -1.59 0.25; In 1.58 -2.36 -1.39; Zn -1.93 2.61 -0.77; In -1.63 0.54 2.93; In -0.12 2.97 1.81", "imaginary_wavenumber_cm⁻¹": 44}, "end": {"it_is": "a fluoride ion", "its_anions": [{"atom": "F", "its_metals_(and_how_many_O_each_has)": "Zn at 1.97 Å (3 O), Zn at 2.12 Å (4 O), In at 2.41 Å (5 O)", "Bader_charge_e": -0.8}]}, "end_over_the_start_eV": {"r²SCAN": 1.01, "HSE06": 0.97, "DD-PBE0": 0.97, "HISS": 0.91, "HSE06, relaxed": 0.97}, "barrier_eV": {"r²SCAN": 1.18, "HSE06": 1.23, "DD-PBE0": 1.22, "HISS": 1.28}, "barrier's_range_across_methods": {"eV": 0.1, "percent_of_their_mean": 8}, "zero-point_change_eV": -0.02, "other_saddles_that_slow_it": [{"over_r²SCAN's_highest_eV": {"r²SCAN": -0.04, "HSE06": -0.05, "DD-PBE0": -0.05, "HISS": -0.09}, "imaginary_wavenumber_cm⁻¹": 33, "zero-point_change_eV": 0.01, "prefactor_THz": {"100 °C": 5.5, "250 °C": 6.0, "400 °C": 6.2}}], "rates": {"100 °C": {"prefactor_THz": 24.0, "log10_of_the_rate_per_second": {"r²SCAN": -2.9, "HSE06": -3.4, "DD-PBE0": -3.4, "HISS": -4.1}, "range_in_decades": 1.1}, "250 °C": {"prefactor_THz": 23.0, "log10_of_the_rate_per_second": {"r²SCAN": 1.6, "HSE06": 1.2, "DD-PBE0": 1.2, "HISS": 0.8}, "range_in_decades": 0.8}, "400 °C": {"prefactor_THz": 23.0, "log10_of_the_rate_per_second": {"r²SCAN": 4.1, "HSE06": 3.8, "DD-PBE0": 3.8, "HISS": 3.5}, "range_in_decades": 0.6}}, "notes": ["At the saddle, a run in relaxed HSE06 failed.", "Its rates count the other saddle given too, while the barrier and the prefactor beside them are those of r²SCAN's highest alone. A height over it is from single points at both saddles, as the search left them, with spin tested only at a narrow gap."]}], "barriers_of_the_other_hops_that_were_found,_in_r²SCAN_at_the_lower_cutoff_eV": [1.26, 1.54, 2.05], "notes": ["r²SCAN's search also met a minimum 0.22 eV under the start, with the defect 5.3 Å away and 6 of the atoms moved by over 0.5 Å."]}], "note_on_the_runs": "A run of rough relaxations has up to four, with the time of all and the steps of the longest.", "run_times": ["rough r²SCAN relaxations of a search, in our DFT code, 6 runs (175 atoms): 248 to 1,485 s each on 4 vCPUs (AMD EPYC, Intel Xeon).", "rough r²SCAN bands, with their saddles and descents, in our DFT code, 25 runs (175 atoms): 313 to 7,145 s each on 4 vCPUs (AMD EPYC, AMD EPYC 9755, Intel Xeon).", "r²SCAN saddle search and single point, in our DFT code, 2 runs (175 atoms): 251 to 298 s each on 8 vCPUs (AMD EPYC).", "single points in HSE06, DD-PBE0, HISS, with the search for lower states, in our DFT code, 4 runs (175 atoms): 40 to 42 s each on one H100.", "HSE06 saddle search and single point, in our DFT code (175 atoms): 53 s on one H100.", "r²SCAN relaxation and single point, in our DFT code, 2 runs (175 atoms): 296 to 412 s each on 8 vCPUs (AMD EPYC, Intel Xeon).", "HSE06 relaxation and single point, in our DFT code, 2 runs (175 atoms): 23 to 24 s each on one H100.", "the whole cell's rough r²SCAN force constants, by finite differences, in our DFT code, 4 runs (175 atoms): 215 to 259 s each on one H100.", "single points in r²SCAN, HSE06, DD-PBE0, HISS, with the search for lower states, in our DFT code, 2 runs (175 atoms): 51 s each on one H100."]}